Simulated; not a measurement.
{"what": "One Ar atom of 15 eV hits bare MgO(100), along the normal, as an ion from a plasma would", "aimed_at": "a point 0.1 Å from the highest Mg atom", "series": "Other records change one of the energy, the projectile, the angle, the aim and the surface.", "method": "Born–Oppenheimer dynamics on r²SCAN forces from plane-wave PAW DFT in VASP, at a cutoff of 400 eV, with the PAW files Mg_pv, O_GW_new and Ar_GW, the Γ point, Gaussian smearing of 0.08 eV and no dipole correction. Our script moved the atoms by velocity Verlet, with a varying time step. The slab was relaxed in r²SCAN, to forces of 0.03 eV/Å, and starts at rest, with no thermal or zero-point motion. The Ar arrives as a neutral atom with 15 eV far from the surface, and stands for an ion that has been neutralised on its way in. The atoms at the slab's back are on weak springs, with friction and a mass of at least 16 daltons, so that they take up the shock as a deep solid would. Atoms over 4.7 Å to the side of the first contact have a weaker friction, which takes up what would have spread sideways, unless the projectile has touched them or they're off their sites. Spin-polarised states are tried as atoms come loose. They're also tried every 70 steps while a bond is broken. If a trial's state is lower, and the atom or group that gains the moment is loose, that gets the difference back as motion, having been pulled back by too high a state. Otherwise the difference is lost. Whatever comes clear of the slab is taken out of the cell, and its energy is corrected for the rest of its way by calculating it and the slab apart. The run ends 60 fs after the last atom had 1 eV or was on its way out, or at a limit of time or steps. It goes on for up to 510 fs after the hardest collision while a halogen, or a projectile heavier than He, is driven in and most of the energy is potential, since it may then rebound. If a bond has changed, an atom other than H is over 2 Å from its place, or the slab has gained or lost an atom, it's then relaxed with its back held, which is a sudden quench.", "surface": "The slab was cut from the bulk crystal, with 3 planes, of which the lowest is held. Its back is bare and relaxed. For this impact it was thickened by 6.2 Å of its crystal. The cell is Mg₉₆O₉₆, over 141 Å², and 10.5 Å thick. Here only 32 atoms count as its back, and the rest are free.", "known_errors": "This is one trajectory, and no yield or mean. The first collision changes smoothly with the aim and the energy, but what leaves and what damage stays can change wholly with a shift of a few tenths of an Å, as a real surface's vibrations would bring. The surface is undamaged, where one under a plasma is soon disordered. The electrons stay in their ground state, so an ion's neutralisation energy and any heating of the electrons are left out. The usual cells' sizes and frictions were tested with the learned potential NEP89 and a ZBL repulsion, on 780 impacts of Ar at 25 to 75 eV on 13 surfaces, against cells of about 800 to 1,500 atoms, which for the amorphous ones were wider but no deeper. The projectile's fate was the same in 97%, and the energy that it kept differed by a mean 0.4% of the impact's. Where either cell lost an atom off its top, both lost as many in about 70%. The counts of broken bonds differed by 28% of their mean. This sort of impact hasn't been checked against measurements.", "doubts": ["Some of these results are doubtful; see the notes after them."], "depths": "Depths count down from the host's top, which is the highest atom of its own elements in the slab at rest, outside any loose molecule, and are negative above that. Bonds are judged by distance.", "first_atoms_near_the_line_of_flight_in_r²SCAN": [{"atom": "Mg", "depth_Å": 0.04, "off_the_line_by_Å": 0.1, "bonded_to": "5 O", "its_shortest_bond_Å": 2.06, "Bader_charge_e": 1.73}, {"atom": "O", "depth_Å": 2.11, "off_the_line_by_Å": 0.09, "bonded_to": "6 Mg", "its_shortest_bond_Å": 2.06, "Bader_charge_e": -1.73}, {"atom": "Mg", "depth_Å": 4.2, "off_the_line_by_Å": 0.1, "bonded_to": "6 O", "its_shortest_bond_Å": 2.09, "Bader_charge_e": 1.73}, {"atom": "O", "depth_Å": 6.3, "off_the_line_by_Å": 0.09, "bonded_to": "6 Mg", "its_shortest_bond_Å": 2.09, "Bader_charge_e": -1.73}], "outcome_in_r²SCAN": "The Ar is reflected, and keeps 3.33 eV (22.2% of its energy). Nothing else leaves within 217 fs. No bond is left broken or new.", "the_trajectory_in_r²SCAN": {"fs": 217, "steps": 91, "the_projectile's_greatest_depth_Å": -1.16, "its_closest_approaches_Å": {"Mg": 1.63, "O": 2.41}, "what_came_clear": [{"what": "Ar", "through": "the top", "clear_after_fs": 157, "kinetic_energy_far_away_eV": 3.33, "degrees_from_the_normal": 6, "turned_by_degrees": 174, "cost_of_the_rest_of_its_way_when_taken_out_eV": 0.01}], "greatest_kinetic_energy_of_one_of_the_slab's_atoms_eV": {"Mg": {"in_the_trajectory": 6.87, "from_a_head-on_collision_of_two_free_atoms": 14.11}, "O": {"in_the_trajectory": 5.27, "from_a_head-on_collision_of_two_free_atoms": 12.25}}, "where_the_energy_is_at_the_end_eV": {"the_motion_of_all_that_left": 3.33, "the_motion_of_all_that_stayed": 4.44, "potential_energy": 4.82, "taken_up_by_friction": 3.13, "lost_by_the_total's_error": -0.72}, "some_steps": {"columns": ["fs", "the projectile's depth, Å", "its kinetic energy, eV", "its nearest atom, Å", "the slab's kinetic energy, eV", "the potential energy, eV"], "rows": [[1.3, -4.04, 15.03, "Mg 4.08", 0.0, -0.03], [8.9, -3.39, 15.07, "Mg 3.43", 0.0, -0.05], [16.5, -2.74, 15.05, "Mg 2.78", 0.0, -0.01], [24.2, -2.09, 14.21, "Mg 2.13", 0.01, 0.83], [34.6, -1.37, 3.72, "Mg 1.63", 4.02, 7.39], [75.4, -1.51, 1.18, "Mg 2.22", 4.88, 9.27], [97.0, -2.19, 2.97, "Mg 2.35", 5.94, 6.39], [115.0, -2.9, 3.41, "Mg 2.85", 6.04, 5.51], [130.0, -3.51, 3.41, "Mg 3.36", 5.63, 5.66], [145.0, -4.11, 3.36, "Mg 3.95", 5.95, 5.05], [187.0, null, null, null, 3.93, 6.12]]}}, "the_hardest_collision": {"about": "The step with the greatest force on the projectile, before anything had left. Its potential energy counts from the slab at rest and the projectile far away, and is a single point in each method on r²SCAN's structures.", "fs": 34.6, "depth_Å": -1.37, "nearest_atom": "Mg", "distance_Å": 1.63, "r²SCAN_force_eV_per_Å": 27.1, "the_projectile's_kinetic_energy_eV": 3.72, "potential_energy_eV": {"r²SCAN": 7.4, "r²SCAN+rVV10": 7.24, "PBEsol": 7.07, "RPBE": 8.07}, "the_methods'_spread": "1.00 eV, which is 7% of the impact's energy", "potential_energy_in_tests_eV": {"r²SCAN with a cutoff of 600 eV": 7.38}}, "starting_structure": {"about": "36 atoms at and beneath the first contact, relaxed in r²SCAN. All places are in Cartesian Å, with x and y from the aim, and z from the host's top. The line of flight crosses x = y = 0 at z = -0.04.", "cell": [[11.866, 0.0, 0.0], [0.0, 11.866, 0.0], [0.0, 0.0, 24.5]], "r²SCAN_gap_on_these_k-points_eV": 4.3, "atoms": ["O 1.40 1.46 0.00", "O 1.40 -1.51 0.00", "O -1.57 1.46 0.00", "O -1.57 -1.51 0.00", "O 4.37 1.46 0.00", "O 4.37 -1.51 0.00", "O 1.40 4.42 0.00", "O 1.40 -4.48 0.00", "O -1.57 4.42 0.00", "O -1.57 -4.48 0.00", "Mg -0.09 -0.03 -0.04", "Mg 2.87 -0.03 -0.04", "Mg -0.09 2.93 -0.04", "Mg -0.09 -3.00 -0.04", "Mg -3.06 -0.03 -0.04", "Mg 2.87 2.93 -0.04", "Mg 2.87 -3.00 -0.04", "Mg -3.06 2.93 -0.04", "Mg -3.06 -3.00 -0.04", "Mg 1.39 1.45 -2.10", "Mg 1.39 -1.52 -2.10", "Mg -1.57 1.45 -2.10", "Mg -1.57 -1.52 -2.10", "O -0.09 -0.03 -2.11", "O 2.88 -0.03 -2.11", "O -0.09 2.94 -2.11", "O -0.09 -3.00 -2.11", "O -3.05 -0.03 -2.11", "O 2.88 2.94 -2.11", "O 2.88 -3.00 -2.11", "O -3.05 2.94 -2.11", "Mg -0.09 -0.03 -4.20", "O 1.40 1.46 -4.19", "O 1.40 -1.51 -4.19", "O -1.57 1.46 -4.19", "O -1.57 -1.51 -4.19"]}, "notes_on_the_results": {"doubts": ["The total energy rose by up to 0.72 eV (5% of the impact's energy)."]}, "run_times": ["r²SCAN relaxation in VASP (192 atoms): 1,976 s on 32 vCPUs (AMD EPYC).", "single points of a free atom or molecule in VASP, in several spin states (r²SCAN), 2 runs (1 atoms): 32 to 34 s each on 16 vCPUs (AMD EPYC, Intel Xeon).", "a leg of a r²SCAN trajectory in VASP, 3 runs (193 atoms): 1,268 to 7,522 s each on 32 vCPUs (AMD EPYC).", "single points in VASP (r²SCAN, r²SCAN+rVV10, PBEsol, RPBE), 2 runs (192 to 193 atoms): 615 to 692 s each on 32 vCPUs (AMD EPYC, Intel Xeon).", "single points of a free atom or molecule in VASP, in several spin states (r²SCAN, r²SCAN+rVV10, PBEsol, RPBE) (1 atoms): 54 s on 16 vCPUs (AMD EPYC).", "r²SCAN single point in VASP, with Bader's charges by critic2 (192 atoms): 339 s on 32 vCPUs (AMD EPYC).", "single point in VASP (r²SCAN), 2 runs (192 to 193 atoms): 523 to 598 s each on 32 vCPUs (AMD EPYC)."]}